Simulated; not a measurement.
{"material": "amorphous Mg₅₃Si₄₇ oxide", "family": "silicate, aluminate and oxynitride glasses", "design": {"Al": 0, "Mg": 53, "Sr": 0, "La": 0, "Y": 0, "Sc": 0, "Ta": 0, "Ti": 0, "nitrogen": 0}, "nominal_atomic_percent": {"Mg": 21.46, "Si": 19.03, "O": 59.51}, "method": "One small cell of this glass, which a learned potential quenched from the melt. r²SCAN in the DFT code relaxed the atoms without spin, in a cell whose volume the potential had set, and HSE06 was run on the result. A gap lies between a cell's highest filled and lowest empty levels at Γ, so tail and defect states count. The formation energy is from the elements' crystals and O₂ and N₂ molecules, with no correction. The quench is many orders of magnitude faster than any real melt's, and the glass has no hydrogen or pores, so a deposited film may be denser or lighter. This composition may crystallise or unmix when it is really melted.", "check_against_measurements": "None of these values has been checked against measurements.", "atoms_in_the_cell": {"Mg": 17, "O": 47, "Si": 15}, "shows_crystalline_order": false, "formation_energy_ev_per_atom": -2.922, "r2scan_gap_ev": 4.532, "hse06_gap_ev": 5.624, "relaxation": {"converged": true, "steps": 7, "energy_change_ev": -0.084, "largest_force_left_ev_per_angstrom": 0.04}, "structure_from_the_learned_potential": {"cubic_cell_side_angstrom": 9.973, "positions_angstrom": {"Mg": [[5.904, 3.597, 8.048], [5.831, 6.802, 8.616], [2.949, 7.73, 3.72], [3.238, 5.76, 8.759], [2.234, 8.885, 8.79], [4.901, 5.108, 5.727], [7.383, 1.837, 2.874], [7.258, 9.815, 8.071], [2.564, 1.017, 5.304], [5.753, 5.908, 3.095], [5.103, 9.817, 3.497], [8.904, 7.809, 9.328], [4.105, 8.928, 6.661], [5.997, 1.696, 5.707], [1.279, 3.505, 4.475], [7.997, 3.842, 5.139], [2.061, 5.619, 1.942]], "O": [[4.944, 4.369, 3.843], [1.35, 7.43, 2.519], [3.917, 6.424, 2.352], [7.056, 3.767, 9.558], [1.443, 0.235, 7.566], [2.797, 7.52, 7.431], [9.875, 4.176, 5.783], [9.326, 2.33, 1.847], [5.595, 6.835, 4.825], [6.35, 3.658, 6.124], [9.181, 4.837, 0.831], [9.764, 1.094, 9.526], [0.614, 0.02, 1.856], [0.735, 1.687, 5.001], [5.461, 1.805, 3.691], [9.209, 4.785, 8.24], [4.248, 7.22, 9.822], [8.034, 1.805, 4.745], [2.79, 6.135, 5.089], [4.138, 2.949, 1.736], [7.972, 4.07, 3.147], [3.942, 2.508, 9.102], [0.542, 7.218, 6.004], [2.982, 2.64, 4.14], [9.402, 9.444, 5.112], [2.656, 4.595, 0.289], [7.311, 9.014, 9.828], [0.971, 2.839, 7.892], [4.04, 1.455, 6.543], [6.07, 1.409, 7.951], [7.587, 6.369, 9.33], [0.748, 4.389, 2.836], [3.974, 9.773, 8.565], [4.03, 8.974, 2.053], [6.943, 9.966, 2.348], [1.685, 5.27, 7.388], [3.418, 9.279, 4.823], [9.0, 1.262, 7.047], [4.843, 5.298, 7.761], [6.229, 9.502, 5.143], [1.85, 2.096, 0.777], [7.964, 7.353, 5.487], [5.96, 8.135, 7.181], [8.811, 8.05, 1.684], [6.193, 7.481, 1.758], [0.824, 8.099, 9.968], [8.838, 8.603, 7.581]], "Si": [[7.306, 8.722, 1.426], [9.233, 8.167, 6.095], [4.345, 2.969, 3.369], [4.429, 1.26, 8.115], [3.135, 3.058, 0.474], [0.395, 4.235, 7.303], [8.174, 4.879, 9.505], [9.302, 1.056, 5.412], [1.97, 6.583, 6.382], [0.374, 1.322, 8.007], [0.433, 1.387, 1.023], [6.451, 7.962, 5.61], [4.522, 7.611, 1.387], [0.471, 8.378, 1.58], [9.286, 3.99, 2.202]]}}, "structure_relaxed_by_dft": {"cubic_cell_side_angstrom": 9.973, "positions_angstrom": {"Mg": [[6.0, 3.564, 8.081], [5.853, 6.815, 8.635], [2.882, 7.778, 3.706], [3.289, 5.739, 8.729], [2.215, 8.871, 8.756], [5.041, 5.063, 5.798], [7.387, 1.834, 2.879], [7.131, 9.775, 8.094], [2.553, 1.021, 5.291], [5.649, 5.967, 3.139], [5.066, 9.837, 3.506], [8.851, 7.827, 9.32], [4.06, 8.908, 6.649], [6.024, 1.696, 5.705], [1.288, 3.51, 4.471], [8.058, 3.801, 5.149], [2.036, 5.619, 1.92]], "O": [[4.966, 4.382, 3.895], [1.315, 7.436, 2.476], [3.866, 6.435, 2.338], [7.147, 3.719, 9.588], [1.451, 0.207, 7.501], [2.809, 7.484, 7.423], [9.91, 4.155, 5.797], [9.352, 2.333, 1.799], [5.537, 6.855, 4.882], [6.433, 3.641, 6.155], [9.193, 4.895, 0.873], [9.837, 1.062, 9.505], [0.63, 0.018, 1.843], [0.732, 1.674, 4.934], [5.46, 1.825, 3.69], [9.278, 4.751, 8.272], [4.264, 7.22, 9.817], [8.03, 1.77, 4.745], [2.668, 6.2, 5.025], [4.168, 3.021, 1.74], [8.016, 3.994, 3.154], [3.969, 2.525, 9.108], [0.481, 7.215, 6.161], [2.988, 2.661, 4.132], [9.413, 9.429, 5.135], [2.664, 4.602, 0.267], [7.202, 8.968, 9.831], [1.044, 2.8, 7.871], [4.018, 1.519, 6.526], [6.041, 1.416, 7.927], [7.611, 6.336, 9.306], [0.772, 4.375, 2.826], [3.941, 9.795, 8.53], [4.006, 8.976, 2.059], [6.924, 9.964, 2.357], [1.752, 5.227, 7.36], [3.407, 9.296, 4.814], [9.034, 1.309, 7.023], [4.921, 5.265, 7.792], [6.203, 9.511, 5.147], [1.899, 2.099, 0.807], [7.929, 7.355, 5.506], [5.929, 8.152, 7.198], [8.786, 8.075, 1.63], [6.16, 7.469, 1.795], [0.785, 8.111, 9.932], [8.741, 8.669, 7.598]], "Si": [[7.264, 8.715, 1.439], [9.181, 8.182, 6.138], [4.36, 2.995, 3.373], [4.4, 1.282, 8.085], [3.162, 3.074, 0.47], [0.451, 4.204, 7.32], [8.223, 4.862, 9.518], [9.314, 1.049, 5.4], [1.94, 6.578, 6.381], [0.403, 1.297, 7.974], [0.469, 1.391, 1.003], [6.424, 7.982, 5.632], [4.487, 7.618, 1.383], [0.443, 8.389, 1.54], [9.315, 3.98, 2.194]]}}, "run_times": ["a learned potential's quench at 7 K/ps in LAMMPS, 4 melts to a run, 4 runs (398 to 400 atoms): 3,096 to 3,736 s each on 4 vCPUs (AMD EPYC).", "a learned potential's quench of 6 small cells in LAMMPS (79 atoms): 187 s on 4 vCPUs (AMD EPYC).", "r²SCAN relaxation, 6 runs (79 atoms): 17 to 35 s each on 16 vCPUs (Intel Xeon).", "r²SCAN single point, 6 runs (79 atoms): 7 to 10 s each on 16 vCPUs (Intel Xeon).", "HSE06 single point, 6 runs (79 atoms): 15 to 33 s each on 16 vCPUs (Intel Xeon)."]}